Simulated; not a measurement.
{"series": "Ordered monolayers: R = phenyl; bare Al(111); 4.84 molecules per nm²", "what_changes": "the head", "about": "These values are gathered from the members' own records, and the series may have further members that aren't given here. A pair of members is compared in the methods that have both. The methods disagree on it if two put it in opposite orders, each by more than any stated margin, and it's otherwise too close to tell if one is within that margin. Signs are counted likewise. A percentage is null where the mean size is within the margin. Agreement between methods doesn't show that they're right.", "quantities": [{"quantity": "the energy of the equation, per molecule, in eV", "methods_and_checks": ["Plane-wave PAW DFT in VASP 6.6.1, at 0 K with no vibrations. rev-vdW-DF2 relaxed the structures, and r²SCAN+rVV10, optB88-vdW and BEEF-vdW are single points on those. This slab is thin: in single points with six more planes, three layers bound 0.05 to 0.14 eV (3 to 4%) more weakly, and their changes of work function were up to 0.1 eV (8%) more negative. These calculations missed our marks against measured monolayers, as their changes of work function are off by 69 to 87%, mostly too negative, and their energies are unchecked. A second, harder search of 55 random layers found a packing over 0.1 eV lower for 3 of them, by up to 0.3 eV (16%). It moved their changes of work function, which depend strongly on the packing, by about 0.14 eV (12%) on average, and by up to 1.6 eV."], "members": [{"member": "R–COOH → RCOO* + ½ H₂", "rev-vdW-DF2": -2.14, "r²SCAN+rVV10": -2.2, "optB88-vdW": -2.42, "BEEF-vdW": -1.89}, {"member": "R–C≡CH → RCC* + ½ H₂", "rev-vdW-DF2": -0.89, "r²SCAN+rVV10": -0.91, "optB88-vdW": -1.09, "BEEF-vdW": -0.7}, {"member": "R–NH₂ → RNH₂*", "note": "Not every molecule has a bond to the face, going by distances.", "rev-vdW-DF2": -0.8, "r²SCAN+rVV10": -0.84, "optB88-vdW": -0.95, "BEEF-vdW": -0.48}, {"member": "R–OH → RO* + ½ H₂", "rev-vdW-DF2": -1.44, "r²SCAN+rVV10": -1.41, "optB88-vdW": -1.69, "BEEF-vdW": -1.2}, {"member": "R–PO(OH)₂ → RPO₃* + H₂", "note": "The molecules have pulled 2 Al a cell out of the face, so they may go on to etch it.", "rev-vdW-DF2": -4.2, "r²SCAN+rVV10": -4.32, "optB88-vdW": -4.8, "BEEF-vdW": -3.87}, {"member": "R–PO(OH)₂ → RPO₃H* + ½ H₂", "rev-vdW-DF2": -2.78, "r²SCAN+rVV10": -2.82, "optB88-vdW": -3.09, "BEEF-vdW": -2.26}, {"member": "R–SH → RS* + ½ H₂", "rev-vdW-DF2": -1.3, "r²SCAN+rVV10": -1.29, "optB88-vdW": -1.45, "BEEF-vdW": -0.95}, {"member": "R–SO₃H → RSO₃* + ½ H₂", "rev-vdW-DF2": -2.23, "r²SCAN+rVV10": -2.31, "optB88-vdW": -2.54, "BEEF-vdW": -1.85}], "agreement": {"margin": 0.1, "all methods": {"on_each_member's_sign": {"agree": 8, "disagree": 0}, "on_each_pair's_order": {"agree": 26, "disagree": 0, "too_close_to_tell": 2}}, "r²SCAN+rVV10 against rev-vdW-DF2": {"on_each_member's_sign": {"agree": 8, "disagree": 0}, "on_each_pair's_order": {"agree": 26, "disagree": 0, "too_close_to_tell": 2}, "mean_difference": -0.04, "mean_absolute_difference_as_percent_of_the_mean_size": 2.5, "mean_absolute_difference_in_changes_between_members_as_percent_of_their_mean_size": 4.4}, "optB88-vdW against rev-vdW-DF2": {"on_each_member's_sign": {"agree": 8, "disagree": 0}, "on_each_pair's_order": {"agree": 26, "disagree": 0, "too_close_to_tell": 2}, "mean_difference": -0.281, "mean_absolute_difference_as_percent_of_the_mean_size": 14.3, "mean_absolute_difference_in_changes_between_members_as_percent_of_their_mean_size": 11.7}, "BEEF-vdW against rev-vdW-DF2": {"on_each_member's_sign": {"agree": 8, "disagree": 0}, "on_each_pair's_order": {"agree": 26, "disagree": 0, "too_close_to_tell": 2}, "mean_difference": 0.323, "mean_absolute_difference_as_percent_of_the_mean_size": 16.3, "mean_absolute_difference_in_changes_between_members_as_percent_of_their_mean_size": 9.0}}}, {"quantity": "the change of work function, in eV", "methods_and_checks": ["Plane-wave PAW DFT in VASP 6.6.1, at 0 K with no vibrations. rev-vdW-DF2 relaxed the structures, and r²SCAN+rVV10, optB88-vdW and BEEF-vdW are single points on those. This slab is thin: in single points with six more planes, three layers bound 0.05 to 0.14 eV (3 to 4%) more weakly, and their changes of work function were up to 0.1 eV (8%) more negative. These calculations missed our marks against measured monolayers, as their changes of work function are off by 69 to 87%, mostly too negative, and their energies are unchecked. A second, harder search of 55 random layers found a packing over 0.1 eV lower for 3 of them, by up to 0.3 eV (16%). It moved their changes of work function, which depend strongly on the packing, by about 0.14 eV (12%) on average, and by up to 1.6 eV."], "members": [{"member": "R–COOH → RCOO* + ½ H₂", "rev-vdW-DF2": -1.66, "r²SCAN+rVV10": -1.86, "optB88-vdW": -1.61, "BEEF-vdW": -1.64}, {"member": "R–C≡CH → RCC* + ½ H₂", "rev-vdW-DF2": -1.07, "r²SCAN+rVV10": -1.17, "optB88-vdW": -1.0, "BEEF-vdW": -0.99}, {"member": "R–NH₂ → RNH₂*", "note": "Not every molecule has a bond to the face, going by distances.", "rev-vdW-DF2": -1.52, "r²SCAN+rVV10": -1.62, "optB88-vdW": -1.52, "BEEF-vdW": -1.52}, {"member": "R–OH → RO* + ½ H₂", "rev-vdW-DF2": -0.27, "r²SCAN+rVV10": -0.28, "optB88-vdW": -0.23, "BEEF-vdW": -0.17}, {"member": "R–PO(OH)₂ → RPO₃* + H₂", "note": "The molecules have pulled 2 Al a cell out of the face, so they may go on to etch it.", "rev-vdW-DF2": -1.79, "r²SCAN+rVV10": -1.88, "optB88-vdW": -1.74, "BEEF-vdW": -1.73}, {"member": "R–PO(OH)₂ → RPO₃H* + ½ H₂", "rev-vdW-DF2": -1.99, "r²SCAN+rVV10": -2.16, "optB88-vdW": -1.95, "BEEF-vdW": -1.95}, {"member": "R–SH → RS* + ½ H₂", "rev-vdW-DF2": -0.81, "r²SCAN+rVV10": -0.91, "optB88-vdW": -0.74, "BEEF-vdW": -0.73}, {"member": "R–SO₃H → RSO₃* + ½ H₂", "rev-vdW-DF2": -2.0, "r²SCAN+rVV10": -2.16, "optB88-vdW": -1.96, "BEEF-vdW": -1.94}], "agreement": {"margin": 0.3, "all methods": {"on_each_member's_sign": {"agree": 7, "disagree": 0, "too_close_to_tell": 1}, "on_each_pair's_order": {"agree": 19, "disagree": 0, "too_close_to_tell": 9}}, "r²SCAN+rVV10 against rev-vdW-DF2": {"on_each_member's_sign": {"agree": 7, "disagree": 0, "too_close_to_tell": 1}, "on_each_pair's_order": {"agree": 19, "disagree": 0, "too_close_to_tell": 9}, "mean_difference": -0.116, "mean_absolute_difference_as_percent_of_the_mean_size": 8.4, "mean_absolute_difference_in_changes_between_members_as_percent_of_their_mean_size": 9.4}, "optB88-vdW against rev-vdW-DF2": {"on_each_member's_sign": {"agree": 7, "disagree": 0, "too_close_to_tell": 1}, "on_each_pair's_order": {"agree": 21, "disagree": 0, "too_close_to_tell": 7}, "mean_difference": 0.045, "mean_absolute_difference_as_percent_of_the_mean_size": 3.2, "mean_absolute_difference_in_changes_between_members_as_percent_of_their_mean_size": 3.3}, "BEEF-vdW against rev-vdW-DF2": {"on_each_member's_sign": {"agree": 7, "disagree": 0, "too_close_to_tell": 1}, "on_each_pair's_order": {"agree": 20, "disagree": 0, "too_close_to_tell": 8}, "mean_difference": 0.055, "mean_absolute_difference_as_percent_of_the_mean_size": 4.0, "mean_absolute_difference_in_changes_between_members_as_percent_of_their_mean_size": 5.5}}}]}